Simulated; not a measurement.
{"series": "The 180° wall on (010), with the tetragonal pattern reversed and the polar layers in register, which is locally Pbca, moving so that the threefold oxygens pass through the cations' plane, into the next tetrahedron along c, with Zr in place of a cation, neutral, at (0, 0, 0) of the non-polar parent's cell, in a supercell of 168 sites", "what_changes": "the crystal", "about": "These values are gathered from the members' own records, and the series may have further members that aren't given here. A pair of members is compared in the methods that have both. The methods disagree on it if two put it in opposite orders, each by more than any stated margin, and it's otherwise too close to tell if one is within that margin. Signs are counted likewise. A percentage is null where the mean size is within the margin. Agreement between methods doesn't show that they're right.", "quantities": [{"quantity": "the defect's binding energy to the wall, in eV", "methods_and_checks": ["Plane-wave PAW DFT at 0 K in the DFT code. The structures are r²SCAN+rVV10's, and the other methods are single points on those, scaled to their own lattices. No measured binding energy was found. In cells of 1.5 to 2.25 times the area, those of 54 cases in wurtzites changed on average by 7% of their mean size (one more took another form), three in PbTiO₃ by 27% and nine in HfO₂ by 23%."], "members": [{"member": "HfO₂", "r²SCAN+rVV10": 0.001, "r²SCAN": 0.001, "PBEsol": 0.0, "LDA": 0.001, "HSE06": 0.0}, {"member": "Hf₀.₅Zr₀.₅O₂ (ordered, in planes that alternate along c)", "r²SCAN+rVV10": 0.001, "r²SCAN": 0.002, "PBEsol": 0.001, "LDA": 0.0, "HSE06": 0.001}], "agreement": {"margin": 0.02, "all methods": {"on_each_member's_sign": {"agree": 0, "disagree": 0, "too_close_to_tell": 2}, "on_each_pair's_order": {"agree": 0, "disagree": 0, "too_close_to_tell": 1}}, "r²SCAN against r²SCAN+rVV10": {"on_each_member's_sign": {"agree": 0, "disagree": 0, "too_close_to_tell": 2}, "on_each_pair's_order": {"agree": 0, "disagree": 0, "too_close_to_tell": 1}, "mean_difference": 0.0005, "mean_absolute_difference_as_percent_of_the_mean_size": null, "mean_absolute_difference_in_changes_between_members_as_percent_of_their_mean_size": null}, "PBEsol against r²SCAN+rVV10": {"on_each_member's_sign": {"agree": 0, "disagree": 0, "too_close_to_tell": 2}, "on_each_pair's_order": {"agree": 0, "disagree": 0, "too_close_to_tell": 1}, "mean_difference": -0.0005, "mean_absolute_difference_as_percent_of_the_mean_size": null, "mean_absolute_difference_in_changes_between_members_as_percent_of_their_mean_size": null}, "LDA against r²SCAN+rVV10": {"on_each_member's_sign": {"agree": 0, "disagree": 0, "too_close_to_tell": 2}, "on_each_pair's_order": {"agree": 0, "disagree": 0, "too_close_to_tell": 1}, "mean_difference": -0.0005, "mean_absolute_difference_as_percent_of_the_mean_size": null, "mean_absolute_difference_in_changes_between_members_as_percent_of_their_mean_size": null}, "HSE06 against r²SCAN+rVV10": {"on_each_member's_sign": {"agree": 0, "disagree": 0, "too_close_to_tell": 2}, "on_each_pair's_order": {"agree": 0, "disagree": 0, "too_close_to_tell": 1}, "mean_difference": -0.0005, "mean_absolute_difference_as_percent_of_the_mean_size": null, "mean_absolute_difference_in_changes_between_members_as_percent_of_their_mean_size": null}}}, {"quantity": "the barrier of the step through the defect, as the mean of its two directions, less the clean wall's, in eV", "methods_and_checks": ["Plane-wave PAW DFT at 0 K in the DFT code. The structures are r²SCAN+rVV10's, and the other methods are single points on those, scaled to their own lattices. These barriers are for a periodic cell, and none has been checked against a measurement. In AlN eight defects' effects on one changed by 100% of their mean size, on average, in a cell of twice the area."], "members": [{"member": "HfO₂", "r²SCAN+rVV10": 0.003, "r²SCAN": 0.005, "PBEsol": 0.003, "LDA": 0.003, "HSE06": 0.001}, {"member": "Hf₀.₅Zr₀.₅O₂ (ordered, in planes that alternate along c)", "r²SCAN+rVV10": 0.002, "r²SCAN": 0.004, "PBEsol": 0.001, "LDA": 0.002, "HSE06": 0.001}], "agreement": {"margin": 0.02, "all methods": {"on_each_member's_sign": {"agree": 0, "disagree": 0, "too_close_to_tell": 2}, "on_each_pair's_order": {"agree": 0, "disagree": 0, "too_close_to_tell": 1}}, "r²SCAN against r²SCAN+rVV10": {"on_each_member's_sign": {"agree": 0, "disagree": 0, "too_close_to_tell": 2}, "on_each_pair's_order": {"agree": 0, "disagree": 0, "too_close_to_tell": 1}, "mean_difference": 0.002, "mean_absolute_difference_as_percent_of_the_mean_size": null, "mean_absolute_difference_in_changes_between_members_as_percent_of_their_mean_size": null}, "PBEsol against r²SCAN+rVV10": {"on_each_member's_sign": {"agree": 0, "disagree": 0, "too_close_to_tell": 2}, "on_each_pair's_order": {"agree": 0, "disagree": 0, "too_close_to_tell": 1}, "mean_difference": -0.0005, "mean_absolute_difference_as_percent_of_the_mean_size": null, "mean_absolute_difference_in_changes_between_members_as_percent_of_their_mean_size": null}, "LDA against r²SCAN+rVV10": {"on_each_member's_sign": {"agree": 0, "disagree": 0, "too_close_to_tell": 2}, "on_each_pair's_order": {"agree": 0, "disagree": 0, "too_close_to_tell": 1}, "mean_difference": 0.0, "mean_absolute_difference_as_percent_of_the_mean_size": null, "mean_absolute_difference_in_changes_between_members_as_percent_of_their_mean_size": null}, "HSE06 against r²SCAN+rVV10": {"on_each_member's_sign": {"agree": 0, "disagree": 0, "too_close_to_tell": 2}, "on_each_pair's_order": {"agree": 0, "disagree": 0, "too_close_to_tell": 1}, "mean_difference": -0.0015, "mean_absolute_difference_as_percent_of_the_mean_size": null, "mean_absolute_difference_in_changes_between_members_as_percent_of_their_mean_size": null}}}, {"quantity": "the highest climb to pass the defect, in the harder direction, less the clean wall's barrier, in eV", "methods_and_checks": ["Plane-wave PAW DFT at 0 K in the DFT code. The structures are r²SCAN+rVV10's, and the other methods are single points on those, scaled to their own lattices. These barriers are for a periodic cell, and none has been checked against a measurement. In AlN eight defects' effects on one changed by 100% of their mean size, on average, in a cell of twice the area."], "members": [{"member": "HfO₂", "r²SCAN+rVV10": 0.009, "r²SCAN": 0.008, "PBEsol": 0.007, "LDA": 0.009, "HSE06": 0.005}, {"member": "Hf₀.₅Zr₀.₅O₂ (ordered, in planes that alternate along c)", "r²SCAN+rVV10": 0.008, "r²SCAN": 0.008, "PBEsol": 0.007, "LDA": 0.008, "HSE06": 0.005}], "agreement": {"margin": 0.02, "all methods": {"on_each_member's_sign": {"agree": 0, "disagree": 0, "too_close_to_tell": 2}, "on_each_pair's_order": {"agree": 0, "disagree": 0, "too_close_to_tell": 1}}, "r²SCAN against r²SCAN+rVV10": {"on_each_member's_sign": {"agree": 0, "disagree": 0, "too_close_to_tell": 2}, "on_each_pair's_order": {"agree": 0, "disagree": 0, "too_close_to_tell": 1}, "mean_difference": -0.0005, "mean_absolute_difference_as_percent_of_the_mean_size": null, "mean_absolute_difference_in_changes_between_members_as_percent_of_their_mean_size": null}, "PBEsol against r²SCAN+rVV10": {"on_each_member's_sign": {"agree": 0, "disagree": 0, "too_close_to_tell": 2}, "on_each_pair's_order": {"agree": 0, "disagree": 0, "too_close_to_tell": 1}, "mean_difference": -0.0015, "mean_absolute_difference_as_percent_of_the_mean_size": null, "mean_absolute_difference_in_changes_between_members_as_percent_of_their_mean_size": null}, "LDA against r²SCAN+rVV10": {"on_each_member's_sign": {"agree": 0, "disagree": 0, "too_close_to_tell": 2}, "on_each_pair's_order": {"agree": 0, "disagree": 0, "too_close_to_tell": 1}, "mean_difference": 0.0, "mean_absolute_difference_as_percent_of_the_mean_size": null, "mean_absolute_difference_in_changes_between_members_as_percent_of_their_mean_size": null}, "HSE06 against r²SCAN+rVV10": {"on_each_member's_sign": {"agree": 0, "disagree": 0, "too_close_to_tell": 2}, "on_each_pair's_order": {"agree": 0, "disagree": 0, "too_close_to_tell": 1}, "mean_difference": -0.0035, "mean_absolute_difference_as_percent_of_the_mean_size": null, "mean_absolute_difference_in_changes_between_members_as_percent_of_their_mean_size": null}}}]}